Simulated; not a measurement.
{"reaction": "Ru(CH2CHCH2)2(cod) + CH3OH → Ru(CH2CHCH2)(CH3O)(cod) + CH3CHCH2", "what": "Protolysis in the gas: the CH3O of CH3OH takes the place of CH2CHCH2 on Ru, and that leaves with its H.", "abbreviations": {"cod": "1,5-cyclooctadiene, C8H12", "CH2CHCH2": "allyl"}, "about": "One reaction of two uncharged molecules in the gas. The first is a precursor for atomic layer or chemical vapour deposition, a fragment of one or the product of its earlier exchanges, and the other a co-reactant, etchant, by-product or radical that it may meet. Such reactions run where doses overlap, and are only analogues of those on a surface. The reaction was listed by rule, so the same pair may react faster in another way, and its molecules may never have been made. Each is taken as a monomer, though some, such as BH3 and many of Al's, dimerise. Formulas show which atoms are joined, and no multiple bonds.", "method": {"program": "PySCF 2.15.1, in Gaussian basis sets with density fitting. Elements beyond Kr have scalar-relativistic core potentials, and lighter ones no relativity.", "search": "The learned potential OrbMol-v2 searched each molecule's shapes, conformers and spins. It sought the path from random guesses with the bonds half made, and by drawing the free molecules together, and followed each saddle down on both sides. Isomers of one complex are taken to interconvert freely.", "structures": "The lowest few forms of each molecule and the lowest path's saddles were relaxed in ωB97X-D3(BJ), in def2-TZVP with def2-SVP on C and H. So were that path's intermediates, and the reactants' complex and the deepest one where the potential binds them by over 34 kJ/mol, in one whole spin. That functional also gave the harmonic vibrations (by finite differences), the dipoles, the Mayer bond orders and the Hirshfeld charges, whose free atoms are spherical, spin-restricted Hartree–Fock ones.", "energies": "Single points on those structures in def2-TZVPD, with no counterpoise correction. ωB97M-V is the main method, and each molecule has the spin that is lowest in it. Open shells are unrestricted, and so is a singlet saddle, pair's complex or molecule with a partly filled d shell, where ωB97X-D3(BJ) finds that lower. Those states were tested for stability only in that functional, from which the others start. The d⁰ molecules of Cr, Ru and Os were tested too, unless a doubt says otherwise, but are taken as open shells only where all four functionals prefer that by 8 kJ/mol or more, since exact exchange favours it. Other singlet molecules are restricted and untested. r²SCAN has no exact exchange, and usually puts barriers too low. Spin–orbit coupling is left out, but for the levels of free O, OH and halogen atoms, which are from separate first-order PBE0 runs in our DFT code.", "thermal_terms": "Ideal gases at 1 bar, of rigid rotors with unscaled harmonic vibrations, each in one conformer. The entropy of modes under about 100 cm⁻¹ is damped by Grimme's formula. All the methods share these terms.", "rates": "Transition-state theory from the free reactants over each saddle, with Eckart's tunnelling. That is in series with their meeting, as hard spheres 5 Å across, and with the products' parting, by detailed balance with such a meeting (or for a single product, with its falling apart at kT/h). They're forward rates, in the limit of high pressure, with any complex in a steady state. An error of 10 kJ/mol changes one eightfold at 300 °C. The shared entropies' error can be tenfold too, and isn't in the spread."}, "known_errors": ["Against measurements on small molecules, ωB97M-V missed three of our five marks. Its reaction enthalpies are off by 7 kJ/mol on average (8%) in 27 cases with no transition metal, which passed, and by 20 (24%) in 14 with one, which missed. Its 16 rates of abstraction are off threefold on average, which passed. Its 12 other rates are off twentyfold, and their changes between like cases by 106%, which missed. The worst are its only two of transition metals: Ti(NMe2)4 with NH3 is ten million times too slow, for no known reason, and Fe(CO)4 with H2, which changes spin, 20,000 times too fast. Its 20 activation energies are off by 7 kJ/mol (42%), which missed. In that order CCSD(T), which lacks that Ti case, is off by 6%, 16%, elevenfold, eightfold and 21%. Four more cases have no calculated rate. Nearly all the rates are of silanes and germanes, and none is of Mo, W, Ru, Rh or Ir, nor of an exchange between centres, a silylation, an addition to an oxo or a transfer of O.", "In 47 random cases with a rate, most of them small, a separate search from other random starts gave one over ten times higher in 1 (2%), by 300,000 times, and over ten times lower in 2.", "DFT refines only the potential's lowest saddle for a stage, unless that fails. "], "molecules": {"Ru(CH2CHCH2)2(cod)": {"spin": "singlet", "reacting_bonds": ["Ru–C 2.17 Å, order 0.49; summed over that group's 3 donor atoms, 1.85"], "charges_e": ["Ru +0.40"], "dipole_D": 0.11, "symmetry_number": 2}, "CH3OH": {"spin": "singlet", "reacting_bonds": ["H–O 0.96 Å, order 0.98"], "dipole_D": 1.78, "symmetry_number": 1}, "Ru(CH2CHCH2)(CH3O)(cod)": {"spin": "singlet", "reacting_bonds": ["Ru–O 2.05 Å, order 0.66"], "charges_e": ["Ru +0.43"], "dipole_D": 2.18, "symmetry_number": 1}, "CH3CHCH2": {"spin": "singlet", "reacting_bonds": ["H–C 1.10 Å, order 0.96"], "dipole_D": 0.39, "symmetry_number": 1}}, "reaction_enthalpy_at_298_K_kJ_mol": {"ωB97M-V": 57.1, "PW6B95-D3(BJ)": 57.3, "PBE0-D3(BJ)": 58.0, "r²SCAN-D4": 44.8, "range": "13.2 kJ/mol, 24% of their mean size", "signs": "agree"}, "of_which_zero_point_kJ_mol": -9.0, "reaction_entropy_at_298_K_J_mol_K": 27.4, "ωB97M-V_reaction_free_energy_at_1_bar_kJ_mol": {"100 °C": 46.9, "200 °C": 44.4, "300 °C": 41.9, "400 °C": 39.4}, "paths": [{"whole_spin": "singlet", "tries": 184, "path": "The lowest found. A lower one may exist.", "stages": [{"saddle_between": "the reactants' complex and the products' complex, by descents on the potential, whose saddle is like this one", "imaginary_mode_cm-1": "1133i", "enthalpy_over_the_free_reactants_at_298_K_kJ_mol": {"ωB97M-V": 85.7, "PW6B95-D3(BJ)": 84.4, "PBE0-D3(BJ)": 79.3, "r²SCAN-D4": 61.5, "range": "24.2 kJ/mol, 31% of their mean size", "signs": "agree"}, "of_which_zero_point_kJ_mol": -7.8, "entropy_at_298_K_J_mol_K": -166.4, "parting": ["Ru–C 2.45 Å, order 0.49; summed over that group's 3 donor atoms, 0.64", "H–O 1.29 Å, order 0.32"], "forming": ["Ru–O 2.11 Å, order 0.40", "H–C 1.31 Å, order 0.63"], "charge_on_the_first_reactants_atoms_e": 0.08, "structure_Å": "Ru 0.00 0.00 0.00; C -1.23 -2.09 0.31; H -0.56 -2.80 -0.18; H -1.29 -2.16 1.40; C -2.42 -1.79 -0.34; H -3.21 -1.32 0.26; C -2.65 -1.84 -1.74; H -3.68 -1.69 -2.09; H -2.07 -2.58 -2.31; C -1.95 1.04 0.60; H -2.53 0.72 1.47; H -2.45 1.00 -0.37; C -0.86 1.88 0.80; H -0.59 2.13 1.83; C 0.08 2.13 -0.25; H -0.31 2.31 -1.26; H 0.97 2.70 0.01; C 1.40 0.40 1.63; H 1.05 1.26 2.21; C 0.76 -0.82 1.86; H -0.04 -0.83 2.61; C 1.47 -2.14 1.65; H 2.24 -2.27 2.43; H 0.75 -2.96 1.80; C 2.10 -2.26 0.24; H 3.18 -2.06 0.28; H 2.01 -3.30 -0.11; C 1.45 -1.34 -0.79; H 0.98 -1.85 -1.64; C 1.88 -0.01 -1.04; H 1.73 0.37 -2.05; C 3.01 0.67 -0.31; H 3.98 0.27 -0.66; H 3.00 1.73 -0.57; C 2.87 0.51 1.21; H 3.42 -0.37 1.57; H 3.32 1.37 1.72; C -0.42 0.27 -3.13; H 0.29 -0.55 -3.38; H -1.22 0.25 -3.90; H 0.11 1.23 -3.23; O -0.99 0.13 -1.86; H -1.92 -0.77 -1.92"}], "lowest_complexes_found": [{"what": "the products' complex", "enthalpy_over_the_free_reactants_at_298_K_kJ_mol": {"ωB97M-V": 29.8, "PW6B95-D3(BJ)": 30.8, "PBE0-D3(BJ)": 39.3, "r²SCAN-D4": 26.5, "range": "12.8 kJ/mol, 41% of their mean size", "signs": "agree"}, "entropy_at_298_K_J_mol_K": -153.8, "parting": ["Ru–C 2.40 Å, order 0.46; summed over that group's 3 donor atoms, 0.82", "H–O 3.58 Å, order 0.00"], "forming": ["Ru–O 2.07 Å, order 0.57", "H–C 1.10 Å, order 0.96"], "charge_on_the_first_reactants_atoms_e": 0.29}]}], "rates": {"°C": [100, 200, 300, 400], "log10_rate_constant_cm3_per_molecule_and_s": {"ωB97M-V": [-26.8, -24.2, -22.5, -21.3], "PW6B95-D3(BJ)": [-26.6, -24.1, -22.4, -21.2], "PBE0-D3(BJ)": [-25.9, -23.5, -21.9, -20.8], "r²SCAN-D4": [-23.4, -21.6, -20.3, -19.4], "range": [3.4, 2.6, 2.2, 1.9]}, "ωB97M-V_log10_chance_per_collision": [-17.4, -14.9, -13.2, -12.0], "ωB97M-V_limited_at_300_°C_by": "a saddle", "ωB97M-V_tunnelling_factor_at_the_highest_saddle": [2.4, 1.7, 1.4, 1.3]}, "run_times": ["search over shapes, conformers and spins, with the learned potential OrbMol-v2, 2 runs (34 to 37 atoms): 123 to 225 s each on 16 vCPUs (AMD EPYC, Intel Xeon).", "ωB97X-D3(BJ) relaxations and vibrations, and single points in four functionals, in PySCF, 2 runs (34 to 37 atoms): 7,292 to 8,472 s each on 16 vCPUs (AMD EPYC).", "search over shapes, conformers and spins, with the learned potential OrbMol-v2, 2 runs (6 to 9 atoms): 12 to 29 s each on 4 vCPUs (AMD EPYC).", "ωB97X-D3(BJ) relaxations and vibrations, and single points in four functionals, in PySCF, 2 runs (6 to 9 atoms): 31 to 117 s each on 4 vCPUs (AMD EPYC).", "search for a reaction's path, with the learned potential OrbMol-v2 (43 atoms): 2,895 s on 16 vCPUs (Intel Xeon).", "ωB97X-D3(BJ) saddle search and vibrations, and single points in four functionals, in PySCF (43 atoms): 13,863 s on 16 vCPUs (AMD EPYC).", "ωB97X-D3(BJ) relaxation of a complex, its vibrations, and single points in four functionals, in PySCF (43 atoms): 16,918 s on 16 vCPUs (Intel Xeon).", "search for a reaction's path, with the learned potential OrbMol-v2 (43 atoms): 4,233 s on 32 vCPUs (AMD EPYC)."]}